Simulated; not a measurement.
{"reaction": "W(CH3)5(OH) + H2O → W(CH3)4(OH)2 + CH4", "what": "Protolysis in the gas: the OH of H2O takes the place of CH3 on W, and that leaves with its H.", "about": "One reaction of two uncharged molecules in the gas. The first is a precursor for atomic layer or chemical vapour deposition, a fragment of one or the product of its earlier exchanges, and the other a co-reactant, etchant, by-product or radical that it may meet. Such reactions run where doses overlap, and are only analogues of those on a surface. The reaction was listed by rule, so the same pair may react faster in another way, and its molecules may never have been made. Each is taken as a monomer, though some, such as BH3 and many of Al's, dimerise. Formulas show which atoms are joined, and no multiple bonds.", "method": {"program": "PySCF 2.15.1, in Gaussian basis sets with density fitting. Elements beyond Kr have scalar-relativistic core potentials, and lighter ones no relativity.", "search": "The learned potential OrbMol-v2 searched each molecule's shapes, conformers and spins. It sought the path from random guesses with the bonds half made, and by drawing the free molecules together, and followed each saddle down on both sides. Isomers of one complex are taken to interconvert freely.", "structures": "The lowest few forms of each molecule and the lowest path's saddles were relaxed in ωB97X-D3(BJ), in def2-TZVP with def2-SVP on C and H. So were that path's intermediates, and the reactants' complex and the deepest one where the potential binds them by over 34 kJ/mol, in one whole spin. That functional also gave the harmonic vibrations (by finite differences), the dipoles, the Mayer bond orders and the Hirshfeld charges, whose free atoms are spherical, spin-restricted Hartree–Fock ones.", "energies": "Single points on those structures in def2-TZVPD, with no counterpoise correction. ωB97M-V is the main method, and each molecule has the spin that is lowest in it. Open shells are unrestricted, and so is a singlet saddle, pair's complex or molecule with a partly filled d shell, where ωB97X-D3(BJ) finds that lower. Those states were tested for stability only in that functional, from which the others start. The d⁰ molecules of Cr, Ru and Os were tested too, unless a doubt says otherwise, but are taken as open shells only where all four functionals prefer that by 8 kJ/mol or more, since exact exchange favours it. Other singlet molecules are restricted and untested. r²SCAN has no exact exchange, and usually puts barriers too low. Spin–orbit coupling is left out, but for the levels of free O, OH and halogen atoms, which are from separate first-order PBE0 runs in our DFT code.", "CCSD(T)": "On restricted Hartree–Fock orbitals with a frozen core, in def2-TZVPP, plus MP2's change on going to def2-QZVPP. It isn't extrapolated to a complete basis. Transition metals' outer s and p shells, and the d shells of Ga to Br and In to I, are correlated in these valence bases with no counterpoise correction, which overbinds their saddles and complexes (by up to 26 kJ/mol, or 39%, in a few tests in MP2).", "thermal_terms": "Ideal gases at 1 bar, of rigid rotors with unscaled harmonic vibrations, each in one conformer. The entropy of modes under about 100 cm⁻¹ is damped by Grimme's formula. All the methods share these terms.", "rates": "Transition-state theory from the free reactants over each saddle, with Eckart's tunnelling. That is in series with their meeting, as hard spheres 5 Å across, and with the products' parting, by detailed balance with such a meeting (or for a single product, with its falling apart at kT/h). They're forward rates, in the limit of high pressure, with any complex in a steady state. An error of 10 kJ/mol changes one eightfold at 300 °C. The shared entropies' error can be tenfold too, and isn't in the spread."}, "known_errors": ["Against measurements on small molecules, ωB97M-V missed three of our five marks. Its reaction enthalpies are off by 7 kJ/mol on average (8%) in 27 cases with no transition metal, which passed, and by 20 (24%) in 14 with one, which missed. Its 16 rates of abstraction are off threefold on average, which passed. Its 12 other rates are off twentyfold, and their changes between like cases by 106%, which missed. The worst are its only two of transition metals: Ti(NMe2)4 with NH3 is ten million times too slow, for no known reason, and Fe(CO)4 with H2, which changes spin, 20,000 times too fast. Its 20 activation energies are off by 7 kJ/mol (42%), which missed. In that order CCSD(T), which lacks that Ti case, is off by 6%, 16%, elevenfold, eightfold and 21%. Four more cases have no calculated rate. Nearly all the rates are of silanes and germanes, and none is of Mo, W, Ru, Rh or Ir, nor of an exchange between centres, a silylation, an addition to an oxo or a transfer of O.", "In 47 random cases with a rate, most of them small, a separate search from other random starts gave one over ten times higher in 1 (2%), by 300,000 times, and over ten times lower in 2.", "DFT refines only the potential's lowest saddle for a stage, unless that fails. "], "molecules": {"W(CH3)5(OH)": {"spin": "singlet", "reacting_bonds": ["W–C 2.18 Å, order 1.03"], "charges_e": ["W +0.67"], "dipole_D": 1.18, "symmetry_number": 1}, "H2O": {"spin": "singlet", "reacting_bonds": ["H–O 0.96 Å, order 1.00"], "dipole_D": 2.05, "symmetry_number": 2}, "W(CH3)4(OH)2": {"spin": "singlet", "reacting_bonds": ["W–O 1.88 Å, order 1.15"], "charges_e": ["W +0.70"], "dipole_D": 0.84, "symmetry_number": 1}, "CH4": {"spin": "singlet", "reacting_bonds": ["H–C 1.10 Å, order 1.00"], "dipole_D": 0.0, "symmetry_number": 12}}, "reaction_enthalpy_at_298_K_kJ_mol": {"ωB97M-V": -125.6, "PW6B95-D3(BJ)": -128.7, "PBE0-D3(BJ)": -122.6, "r²SCAN-D4": -135.6, "CCSD(T)": -124.6, "range": "13.0 kJ/mol, 10% of their mean size", "signs": "agree"}, "of_which_zero_point_kJ_mol": 4.7, "reaction_entropy_at_298_K_J_mol_K": -15.1, "ωB97M-V_reaction_free_energy_at_1_bar_kJ_mol": {"100 °C": -120.0, "200 °C": -118.4, "300 °C": -116.7, "400 °C": -115.0}, "paths": [{"whole_spin": "singlet", "tries": 176, "path": "The lowest found. A lower one may exist.", "stages": [{"saddle_between": "the reactants' complex and the products' complex, by descents on the potential, whose saddle is like this one", "imaginary_mode_cm-1": "1259i", "enthalpy_over_the_free_reactants_at_298_K_kJ_mol": {"ωB97M-V": 39.0, "PW6B95-D3(BJ)": 41.7, "PBE0-D3(BJ)": 40.7, "r²SCAN-D4": 26.0, "range": "15.7 kJ/mol, 43% of their mean size", "signs": "agree"}, "of_which_zero_point_kJ_mol": 6.4, "entropy_at_298_K_J_mol_K": -178.8, "parting": ["W–C 2.46 Å, order 0.58", "H–O 1.23 Å, order 0.47"], "forming": ["W–O 2.22 Å, order 0.51", "H–C 1.39 Å, order 0.42"], "charge_on_the_first_reactants_atoms_e": 0.04, "structure_Å": "W 0.00 0.00 0.00; C -2.13 0.07 0.33; H -2.65 -0.73 -0.21; H -2.29 -0.09 1.41; H -2.57 1.04 0.07; C -0.39 2.32 0.73; H 0.34 3.05 1.14; H -1.12 2.87 0.12; H -0.89 1.91 1.62; C 1.04 -1.17 -1.47; H 1.84 -1.69 -0.92; H 0.41 -1.93 -1.95; H 1.51 -0.55 -2.25; C -0.50 -2.02 0.56; H -1.15 -2.53 -0.16; H -1.00 -2.01 1.54; H 0.43 -2.61 0.66; C -0.71 0.87 -1.87; H -1.29 0.04 -2.31; H -1.40 1.72 -1.76; H 0.06 1.14 -2.60; O 1.06 0.08 1.55; H 1.78 0.71 1.66; O 1.68 1.36 -0.50; H 0.71 1.94 -0.02; H 1.72 1.56 -1.44"}]}], "rates": {"°C": [100, 200, 300, 400], "log10_rate_constant_cm3_per_molecule_and_s": {"ωB97M-V": [-20.7, -19.5, -18.7, -18.1], "PW6B95-D3(BJ)": [-21.1, -19.8, -18.9, -18.3], "PBE0-D3(BJ)": [-20.9, -19.7, -18.8, -18.2], "r²SCAN-D4": [-18.9, -18.1, -17.5, -17.1], "range": [2.2, 1.7, 1.4, 1.2]}, "ωB97M-V_log10_chance_per_collision": [-11.4, -10.3, -9.5, -8.9], "ωB97M-V_limited_at_300_°C_by": "a saddle", "ωB97M-V_tunnelling_factor_at_the_highest_saddle": [3.1, 1.9, 1.6, 1.4]}, "run_times": ["search over shapes, conformers and spins, with the learned potential OrbMol-v2, 4 runs (3 to 23 atoms): 9 to 82 s each on 4 vCPUs (AMD EPYC, Intel Xeon).", "ωB97X-D3(BJ) relaxations and vibrations, and single points in four functionals, in PySCF, 2 runs (21 to 23 atoms): 1,971 to 2,472 s each on 8 vCPUs (AMD EPYC, Intel Xeon).", "ωB97X-D3(BJ) relaxations and vibrations, and single points in four functionals, in PySCF, 2 runs (3 to 5 atoms): 15 to 18 s each on 4 vCPUs (AMD EPYC).", "search for a reaction's path, with the learned potential OrbMol-v2, 2 runs (26 atoms): 1,174 to 1,462 s each on 16 vCPUs (AMD EPYC).", "ωB97X-D3(BJ) saddle search and vibrations, and single points in four functionals, in PySCF (26 atoms): 3,844 s on 8 vCPUs (AMD EPYC).", "CCSD(T) in a triple-zeta basis, and MP2 in that and a quadruple-zeta one, in PySCF, 2 runs (21 to 23 atoms): 3,795 to 10,131 s each on 32 vCPUs (AMD EPYC, Intel Xeon).", "CCSD(T) in a triple-zeta basis, and MP2 in that and a quadruple-zeta one, in PySCF, 2 runs (3 to 5 atoms): 5 to 7 s each on 4 vCPUs (AMD EPYC)."]}